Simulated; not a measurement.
{"formula": "MgSe2O7", "space_group": "P-1", "property": "phonon spectrum", "method": {"name": "harmonic phonons by finite displacements in r²SCAN", "program": "The DFT code for the forces and phonopy 4.13 for the interpolation, with our own scripts for the force constants and sums", "known_error": "In our tests of r²SCAN on insulators without moments, the highest optical frequency at Γ, without any longitudinal shift, was typically 1.3% from the measured one (91 crystals) and the entropy at 298 K 1.2% (62), with nine in ten within about 6 and 4%, but one soft polar mode was 30% too low."}, "notes": ["The force constants are from frozen waves at 8 distinct wavevectors, on a superlattice that is at least 10 Å across.", "The LO–TO splitting is from Born charges and ε∞ found by perturbation theory with r²SCAN.", "The optical frequencies at Γ are without the shift of the longitudinal modes.", "The sums over the modes are given whether or not the crystal survives to each temperature, and leave out anharmonicity and thermal expansion.", "An instability between the calculated wavevectors could be missed, as could a weak one to a uniform strain.", "The Debye temperature is that of a Debye spectrum with the same mean frequency, and can lie far from the usual one, which rests on the sound waves.", "Wavevectors q are in the reciprocal axes of the conventional cell.", "The remaining notes are on the crystal's structure and ground state.", "The gap in r²SCAN is typically 20 to 30% too narrow, by our tests."], "caution": "Some of these results are doubtful; see the notes after them.", "values": {"has_imaginary_modes": false, "highest_frequency_cm-1": 1025, "optical_frequencies_at_gamma_cm-1": [52, 72, 78, 89, 107, 111, 113, 136, 142, 148, 163, 167, 175, 176, 205, 212, 235, 239, 242, 257, 259, 271, 294, 302, 316, 318, 336, 340, 342, 357, 368, 372, 374, 383, 391, 412, 420, 439, 441, 445, 467, 558, 572, 637, 658, 909, 914, 932, 939, 946, 950, 955, 960, 961, 973, 978, 1018], "highest_longitudinal_frequency_at_gamma_cm-1": 1024, "frequencies_at_zone_boundary_cm-1": {"q = (0, 1/2, 1/2)": [27, 53, 57, 59, 74, 74, 88, 92, 104, 112, 130, 138, 148, 164, 169, 179, 187, 211, 213, 224, 234, 244, 248, 259, 271, 300, 307, 314, 328, 335, 336, 346, 364, 372, 377, 384, 387, 397, 411, 418, 434, 434, 458, 483, 560, 578, 666, 678, 911, 914, 933, 940, 948, 953, 956, 961, 974, 980, 995, 1014], "q = (0, 0, 1/2)": [40, 41, 54, 55, 65, 68, 85, 92, 97, 122, 137, 141, 154, 157, 169, 172, 185, 207, 221, 222, 234, 243, 252, 259, 292, 298, 306, 313, 325, 330, 344, 348, 357, 363, 377, 380, 390, 390, 414, 433, 436, 450, 455, 463, 568, 572, 645, 653, 911, 914, 935, 941, 948, 950, 958, 960, 966, 976, 1016, 1016], "q = (0, 1/2, 0)": [48, 53, 54, 67, 76, 80, 82, 96, 107, 116, 124, 137, 147, 150, 170, 170, 197, 209, 217, 221, 229, 234, 245, 269, 293, 302, 305, 315, 326, 335, 341, 343, 357, 367, 371, 383, 395, 397, 420, 425, 436, 445, 454, 470, 558, 576, 649, 710, 911, 916, 930, 940, 948, 950, 956, 962, 967, 974, 1007, 1009], "q = (1/2, 1/2, 1/2)": [55, 59, 74, 76, 91, 96, 104, 115, 117, 123, 130, 132, 139, 154, 172, 178, 189, 208, 211, 215, 225, 227, 251, 263, 290, 296, 299, 306, 327, 328, 342, 345, 354, 358, 361, 376, 383, 392, 428, 428, 447, 450, 454, 455, 563, 566, 649, 649, 909, 912, 929, 935, 951, 954, 963, 971, 973, 978, 1008, 1021], "q = (1/2, 0, 0)": [56, 58, 70, 82, 85, 96, 106, 112, 116, 124, 134, 141, 145, 157, 164, 171, 200, 204, 209, 218, 233, 233, 244, 257, 281, 288, 302, 310, 324, 333, 342, 345, 356, 360, 373, 380, 398, 402, 420, 432, 440, 445, 450, 456, 558, 570, 647, 665, 909, 911, 932, 934, 953, 954, 966, 973, 976, 978, 1006, 1017], "q = (1/2, 0, 1/2)": [56, 61, 64, 74, 84, 92, 105, 110, 123, 126, 129, 142, 145, 151, 171, 177, 181, 208, 216, 224, 228, 239, 243, 260, 275, 286, 299, 311, 324, 332, 339, 346, 351, 371, 372, 381, 399, 407, 423, 430, 434, 437, 455, 459, 563, 567, 645, 664, 906, 914, 932, 933, 946, 961, 964, 968, 979, 981, 1005, 1016], "q = (1/2, 1/2, 0)": [58, 66, 74, 75, 87, 97, 104, 107, 119, 126, 130, 132, 134, 144, 172, 181, 193, 202, 212, 216, 232, 237, 252, 255, 278, 298, 299, 317, 324, 337, 338, 342, 347, 362, 372, 372, 389, 401, 415, 429, 435, 445, 458, 466, 557, 572, 647, 650, 907, 915, 928, 936, 944, 959, 965, 969, 974, 983, 1001, 1025]}, "dispersion_cm-1": {"(ζ, 0, 0)": {"ζ = 0": [0, 0, 0, 52, 72, 78, 89, 108, 111, 113, 136, 142, 149, 163, 167, 176, 176, 206, 213, 235, 242, 243, 257, 259, 279, 294, 302, 316, 334, 340, 342, 354, 357, 368, 373, 381, 391, 403, 412, 420, 439, 445, 454, 475, 559, 572, 637, 685, 909, 915, 932, 939, 946, 950, 957, 961, 966, 975, 1013, 1018], "ζ = 1/4*": [37, 39, 65, 73, 82, 84, 90, 97, 112, 114, 138, 147, 151, 162, 166, 169, 184, 209, 218, 220, 233, 237, 251, 266, 281, 294, 299, 318, 325, 333, 343, 351, 352, 357, 370, 382, 390, 399, 429, 430, 440, 445, 450, 464, 558, 572, 643, 675, 910, 913, 930, 938, 950, 954, 959, 966, 973, 975, 1010, 1017], "ζ = 1/2": [56, 58, 70, 82, 85, 96, 106, 112, 116, 124, 134, 141, 145, 157, 164, 171, 200, 204, 209, 218, 233, 233, 244, 257, 281, 288, 302, 310, 324, 333, 342, 345, 356, 360, 373, 380, 398, 402, 420, 432, 440, 445, 450, 456, 558, 570, 647, 665, 909, 911, 932, 934, 953, 954, 966, 973, 976, 978, 1006, 1017]}, "(0, ζ, 0)": {"ζ = 0": [0, 0, 0, 52, 72, 78, 89, 107, 111, 113, 136, 142, 148, 164, 167, 175, 176, 206, 212, 235, 241, 242, 257, 269, 282, 302, 305, 316, 318, 338, 340, 342, 357, 368, 373, 383, 390, 412, 414, 420, 439, 442, 447, 479, 563, 572, 637, 711, 909, 916, 932, 939, 946, 950, 959, 961, 963, 975, 1001, 1018], "ζ = 1/4*": [24, 31, 49, 64, 69, 76, 86, 105, 109, 115, 131, 140, 148, 152, 168, 174, 187, 208, 215, 232, 233, 238, 250, 270, 291, 294, 308, 316, 323, 336, 340, 343, 358, 366, 370, 386, 388, 404, 418, 427, 438, 444, 445, 476, 560, 575, 643, 710, 910, 916, 931, 940, 947, 950, 957, 962, 964, 975, 1003, 1015], "ζ = 1/2": [48, 53, 54, 67, 76, 80, 82, 96, 107, 116, 124, 137, 147, 150, 170, 170, 197, 209, 217, 221, 229, 234, 245, 269, 293, 302, 305, 315, 326, 335, 341, 343, 357, 367, 371, 383, 395, 397, 420, 425, 436, 445, 454, 470, 558, 576, 649, 710, 911, 916, 930, 940, 948, 950, 956, 962, 967, 974, 1007, 1009]}, "(0, 0, ζ)": {"ζ = 0": [0, 0, 0, 52, 72, 78, 89, 107, 111, 113, 137, 142, 148, 167, 168, 175, 176, 206, 215, 235, 241, 242, 257, 260, 273, 294, 302, 318, 320, 340, 342, 346, 357, 368, 374, 383, 390, 404, 412, 420, 439, 443, 457, 468, 568, 572, 637, 663, 909, 915, 937, 939, 946, 950, 960, 961, 961, 978, 1015, 1018], "ζ = 1/4*": [20, 31, 35, 56, 67, 75, 84, 102, 104, 119, 136, 141, 151, 161, 169, 174, 179, 210, 218, 226, 234, 249, 250, 261, 278, 299, 307, 314, 320, 336, 342, 348, 357, 366, 376, 383, 385, 399, 414, 426, 438, 446, 456, 466, 568, 572, 640, 659, 910, 914, 936, 941, 947, 950, 959, 960, 964, 978, 1015, 1017], "ζ = 1/2": [40, 41, 54, 55, 65, 68, 85, 92, 97, 122, 137, 141, 154, 157, 169, 172, 185, 207, 221, 222, 234, 243, 252, 259, 292, 298, 306, 313, 325, 330, 344, 348, 357, 363, 377, 380, 390, 390, 414, 433, 436, 450, 455, 463, 568, 572, 645, 653, 911, 914, 935, 941, 948, 950, 958, 960, 966, 976, 1016, 1016]}}, "density_of_states": {"bin_width_cm-1": 100, "percent_of_modes": [12, 16, 15, 19, 11, 3, 3, 0, 0, 17, 3]}, "mean_frequency_cm-1": 416, "mean_frequency_by_element_cm-1": {"Mg": 306, "Se": 331, "O": 455}, "debye_temperature_of_the_mean_frequency_K": 797, "widest_gap_cm-1": 184, "branch_groups": [{"branches": 44, "range_cm-1": [0, 483], "kinetic_energy_percent": {"O": 65, "Se": 22, "Mg": 13}}, {"branches": 2, "range_cm-1": [556, 578], "kinetic_energy_percent": {"O": 79, "Se": 20}}, {"branches": 2, "range_cm-1": [637, 722], "kinetic_energy_percent": {"O": 90}}, {"branches": 2, "range_cm-1": [906, 917], "kinetic_energy_percent": {"O": 97}}, {"branches": 8, "range_cm-1": [928, 983], "kinetic_energy_percent": {"O": 83, "Se": 17}}, {"branches": 2, "range_cm-1": [995, 1025], "kinetic_energy_percent": {"O": 79, "Se": 21}}], "zero_point_energy_meV_per_atom": 77.3, "vibrational_free_energy_meV_per_atom": {"50 K": 77, "100 K": 75, "200 K": 65, "298 K": 48, "600 K": -39, "1000 K": -207}, "vibrational_entropy_J_per_K_mol_atoms": {"50 K": 1.9, "100 K": 5.9, "200 K": 13.6, "298 K": 20.1, "600 K": 34.2, "1000 K": 46.1}, "isochoric_heat_capacity_J_per_K_mol_atoms": {"50 K": 3.6, "100 K": 8.1, "200 K": 14.4, "298 K": 17.8, "600 K": 22.3, "1000 K": 23.9}, "isochoric_specific_heat_at_298_K_J_per_g_K": 0.605, "mean_on_site_force_constant_N_per_m": {"Mg": 152, "Se": 953, "O": 289}, "rms_displacement_along_one_axis_at_298_K_Å": null, "rms_displacement_along_one_axis_at_0_K_Å": null, "rms_displacement_by_axis_at_298_K_Å": null}, "structure": {"cell": {"a": 5.083, "b": 7.371, "c": 8.407, "alpha": 92.03, "beta": 93.56, "gamma": 106.75}, "sites": [["Mg", "1a", 0, 0, 0], ["Mg", "1h", 0.5, 0.5, 0.5], ["Se", "2i", 0.0346, 0.6481, 0.2687], ["Se", "2i", 0.3753, 0.7555, 0.8112], ["O", "2i", 0.1179, 0.8316, 0.1636], ["O", "2i", 0.1318, 0.3302, 0.5775], ["O", "2i", 0.1567, 0.876, 0.8171], ["O", "2i", 0.2, 0.5211, 0.8691], ["O", "2i", 0.2925, 0.5649, 0.3031], ["O", "2i", 0.3801, 0.193, 0.0484], ["O", "2i", 0.4604, 0.7313, 0.6313]], "relaxed_in": "r²SCAN", "starting_structure": "a guess, made by putting other elements into another crystal's structure, and relaxing or resizing it with learned potentials"}, "ground_state": {"method": "r²SCAN", "program": "dft", "energy_above_hull_meV_per_atom": 17, "magnetic_order": "none"}, "notes_on_the_results": {"notes": ["No mode is imaginary at the wavevectors that were calculated. Between them the interpolation dips to 4i cm⁻¹ in a few modes, which is probably its own error.", "The zone's boundary is listed only where a wave doubles the cell. The softest mode there has 44% of its kinetic energy on O, 43% on Se and 12% on Mg.", "The displacements are unsettled and may be far off, and the sums at 50 to 200 K are less sure than the rest, since they rest on the longest waves, which the interpolation makes too soft.", "The dispersion's lines are in the reciprocal axes of the conventional cell, and run from Γ up to the wave that doubles the primitive cell. A point with * is interpolated, which is least sure for the lowest branches, and can make a real mode imaginary. At ζ = 0 the longitudinal modes have their shift for that direction. Here the interpolation may well make the lowest modes too soft."]}, "run_times": {"this_property": ["r²SCAN single point, 67 runs (20 atoms, 48 k-points): 19 to 73 s each on 4 vCPUs, summing to 44 min.", "r²SCAN single point, 219 runs (40 atoms, 24 k-points): 10 to 50 s each on 16 vCPUs, summing to 67 min.", "r²SCAN DFPT permittivity and Born charges with their ground state (20 atoms, 36 k-points, further k-points of its own for the field's response): 28 s on 16 vCPUs (Intel Xeon).", "phonopy, phonon spectrum and thermal properties from given force constants (20 atoms): 11 s on 4 vCPUs (AMD EPYC).", "phonopy, phonon density of states from given force constants (20 atoms): 6 s on 4 vCPUs (AMD EPYC).", "phonopy, phonon dispersion from given force constants (20 atoms): 2 s on 4 vCPUs (AMD EPYC).", "Together these used 21 vCPU-hours."]}}